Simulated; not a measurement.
{"reaction": "Hf(CH3)2Cp2 + Si(OH)3(Si(OH)3) → Hf(Si(OH)3)(CH3)2Cp + Si(OH)3(cyclo[CHCHCHCHCH])", "site": "Si(OH)3(Si(OH)3) stands for an oxygen vacancy, which is an Si–Si bond. The surface is silica.", "what": "Exchange. It breaks Hf–C and Si–Si, and makes Hf–Si and Si–C.", "abbreviations": {"Cp": "cyclopentadienyl, C5H5"}, "about": "In area-selective deposition, unwanted growth often starts at a few sites or flaws of the surface that should stay bare. This is one first reaction at such a site, of a precursor, a fragment of one, an inhibitor, a co-reactant or a by-product. The second reactant is a small molecule that stands for one site of a surface, and its other groups only cap the bonds that would go on into the solid. It's free in the gas, so it lacks the solid's stiffness, crowding and neighbouring sites, and a cap that bends round and binds can set a value or a trend. Each molecule is taken as a monomer, though some dimerise, as many of Al's do. The entropies and rates are those of two free molecules, so they don't give a chance of sticking to a surface. The reaction was listed by rule, so the same pair may react faster in another way, and its molecules may never have been made. A complex may be held by a cap, and needn't be the lowest. Formulas show which atoms were joined at the start, and no multiple bonds.", "method": {"program": "PySCF 2.15.1, in Gaussian basis sets with density fitting. Elements beyond Kr have scalar-relativistic core potentials, and lighter ones no relativity.", "search": "The learned potential OrbMol-v2 searched each molecule's shapes, conformers and spins. It sought the path from random guesses with the bonds half made, and by drawing the free molecules together, and followed each saddle down on both sides. Isomers of one complex are taken to interconvert freely.", "structures": "The lowest few forms of each molecule and the lowest path's saddles were relaxed in ωB97X-D3(BJ), in def2-TZVP with def2-SVP on C and H. So were that path's intermediates, and the reactants' complex and the deepest one where the potential binds them by over 34 kJ/mol, in one whole spin. That functional also gave the harmonic vibrations (by finite differences), the dipoles, the Mayer bond orders and the Hirshfeld charges, whose free atoms are spherical, spin-restricted Hartree–Fock ones.", "energies": "Single points on those structures in def2-TZVPD, with no counterpoise correction. ωB97M-V is the main method, and each molecule has the spin that is lowest in it. Open shells are unrestricted, and so is a singlet saddle, pair's complex or molecule with a partly filled d shell, where ωB97X-D3(BJ) finds that lower. Those states were tested for stability only in that functional, from which the others start. The d⁰ molecules of Cr, Ru and Os were tested too, unless a doubt says otherwise, but are taken as open shells only where all four functionals prefer that by 8 kJ/mol or more, since exact exchange favours it. Other singlet molecules are restricted and untested. r²SCAN has no exact exchange, and usually puts barriers too low. Spin–orbit coupling is left out, but for the levels of free O, OH and halogen atoms, which are from separate first-order PBE0 runs in our DFT code.", "thermal_terms": "Ideal gases at 1 bar, of rigid rotors with unscaled harmonic vibrations, each in one conformer. The entropy of modes under about 100 cm⁻¹ is damped by Grimme's formula. All the methods share these terms.", "rates": "Transition-state theory from the free reactants over each saddle, with Eckart's tunnelling. That is in series with their meeting, as hard spheres 5 Å across, and with the products' parting, by detailed balance with such a meeting (or for a single product, with its falling apart at kT/h). They're forward rates, in the limit of high pressure, with any complex in a steady state. An error of 10 kJ/mol changes one eightfold at 300 °C. The shared entropies' error can be tenfold too, and isn't in the spread."}, "known_errors": ["Against measurements on small molecules, ωB97M-V missed three of our five marks. Its reaction enthalpies are off by 7 kJ/mol on average (8%) in 27 cases with no transition metal, which passed, and by 20 (24%) in 14 with one, which missed. Its 16 rates of abstraction are off threefold on average, which passed. Its 12 other rates are off twentyfold, and their changes between like cases by 106%, which missed. The worst are its only two of transition metals: Ti(NMe2)4 with NH3 is ten million times too slow, for no known reason, and Fe(CO)4 with H2, which changes spin, 20,000 times too fast. Its 20 activation energies are off by 7 kJ/mol (42%), which missed. In that order CCSD(T), which lacks that Ti case, is off by 6%, 16%, elevenfold, eightfold and 21%. Four more cases have no calculated rate. Nearly all the rates are of silanes and germanes, and none is of Mo, W, Ru, Rh or Ir, nor of an exchange between centres, a silylation, an addition to an oxo or a transfer of O.", "In 47 random cases with a rate, most of them small, a separate search from other random starts gave one over ten times higher in 1 (2%), by 300,000 times, and over ten times lower in 2.", "DFT refines only the potential's lowest saddle for a stage, unless that fails. ", "No site's model was checked against a measurement on a surface. So a small difference between two sites may be chance."], "molecules": {"Hf(CH3)2Cp2": {"spin": "singlet", "reacting_bonds": ["Hf–C 2.50 Å, order 0.35; summed over that group's 5 donor atoms, 1.67"], "charges_e": ["Hf +0.53"], "dipole_D": 1.9, "symmetry_number": 2}, "Si(OH)3(Si(OH)3)": {"spin": "singlet", "reacting_bonds": ["Si–Si 2.32 Å, order 0.88"], "charges_e": ["Si +0.42"], "dipole_D": 0.12, "symmetry_number": 2}, "Hf(Si(OH)3)(CH3)2Cp": {"search": "This form is from a further search, which drew its ligands' loose donor atoms to the metal. It's 14 kJ/mol under the first search's in ωB97M-V, from which the path was sought.", "spin": "singlet", "reacting_bonds": ["Hf–Si 2.68 Å, order 0.78"], "charges_e": ["Hf +0.55"], "dipole_D": 1.22, "symmetry_number": 1}, "Si(OH)3(cyclo[CHCHCHCHCH])": {"spin": "singlet", "reacting_bonds": ["Si–C 1.88 Å, order 0.95"], "charges_e": ["Si +0.52"], "dipole_D": 0.96, "symmetry_number": 1}}, "reaction_enthalpy_at_298_K_kJ_mol": {"ωB97M-V": 153.6, "PW6B95-D3(BJ)": 165.6, "PBE0-D3(BJ)": 158.3, "r²SCAN-D4": 156.6, "range": "12.0 kJ/mol, 8% of their mean size", "signs": "agree"}, "of_which_zero_point_kJ_mol": -9.1, "reaction_entropy_at_298_K_J_mol_K": 32.8, "ωB97M-V_reaction_free_energy_at_1_bar_kJ_mol": {"100 °C": 141.6, "200 °C": 138.7, "300 °C": 135.7, "400 °C": 132.7}, "rates": {"°C": [100, 200, 300, 400], "log10_rate_constant_cm3_per_molecule_and_s": {"ωB97M-V": [-35.6, -31.8, -29.3, -27.6], "PW6B95-D3(BJ)": [-35.6, -31.8, -29.3, -27.6], "PBE0-D3(BJ)": [-35.1, -31.4, -29.0, -27.3], "r²SCAN-D4": [-34.5, -30.9, -28.6, -27.0], "range": [1.1, 0.9, 0.7, 0.6]}, "ωB97M-V_log10_chance_per_collision": [-25.9, -22.2, -19.7, -18.0], "ωB97M-V_limited_at_300_°C_by": "a saddle", "ωB97M-V_tunnelling_factor_at_the_highest_saddle": [1.0, 1.0, 1.0, 1.0]}, "doubts": ["Some of these results are doubtful; see the notes after them."], "notes_on_the_results": {"doubts": ["In the product the new group has bent back and binds the metal again (Hf–O 2.25 Å, order 0.38), which lowers its enthalpy and entropy. A surface may not allow that, unless it's by a neighbouring group of the site itself.", "The highest saddle is also held by another of the model's groups (Hf–O 2.28 Å, order 0.41; Hf–O 2.32 Å, order 0.37; C–H 1.96 Å, order 0.13). Unless that is a neighbouring group of the site itself, a surface may not offer it, so the saddle may lie too low.", "On the potential the singlet saddle's descent towards the reactants stops in a strained form, about 71 kJ/mol over them. The way between the two wasn't sought, so the barrier may be higher.", "Only one of the two searches found the lowest saddle, and it found no other near it. So this pair's saddles are easily missed, and a far lower one may exist."]}, "run_times": ["search over shapes, conformers and spins, with the learned potential OrbMol-v2, 2 runs (26 to 29 atoms): 193 to 249 s each on 16 vCPUs (AMD EPYC).", "ωB97X-D3(BJ) relaxations and vibrations, and single points in four functionals, in PySCF, 3 runs (14 to 29 atoms): 511 to 4,411 s each on 8 vCPUs (AMD EPYC).", "search over shapes, conformers and spins, with the learned potential OrbMol-v2, 2 runs (14 to 17 atoms): 56 to 61 s each on 4 vCPUs (AMD EPYC).", "ωB97X-D3(BJ) relaxations and vibrations, and single points in four functionals, in PySCF, 2 runs (26 atoms): 1,962 to 2,461 s each on 16 vCPUs (AMD EPYC).", "search for a reaction's path, with the learned potential OrbMol-v2 (43 atoms): 9,601 s on 16 vCPUs (AMD EPYC).", "ωB97X-D3(BJ) saddle search and vibrations, and single points in four functionals, in PySCF (43 atoms): 11,745 s on 32 vCPUs (AMD EPYC).", "ωB97X-D3(BJ) relaxation of a complex, its vibrations, and single points in four functionals, in PySCF (43 atoms): 18,766 s on 32 vCPUs (AMD EPYC).", "search for a reaction's path, with the learned potential OrbMol-v2 (43 atoms): 11,599 s on 32 vCPUs (AMD EPYC).", "search for forms with a further donor on the metal, with the learned potential OrbMol-v2 (26 atoms): 125 s on 8 vCPUs (AMD EPYC)."]}